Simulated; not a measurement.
{"subject": "Segregation of Mg to the Σ5 (001) twist boundary of Mo (bcc)", "series": ["Guests at the Σ5 (001) twist boundary of Mo (bcc), in which the guest changes", "Mg at the grain boundaries of Mo (bcc), in which the boundary changes", "Mg at the Σ5 (001) twist boundary of bcc metals, in which the host changes"], "method": "Plane-wave PAW r²SCAN, at a cutoff of 450 eV, with no spin–orbit coupling, zero-point energy or entropy. The periodic cell has 164 sites and one guest for every 0.99 nm² of the boundary, 10.0 Å from its images. Its size is fixed, and its second boundary, whose atoms are held, is 13.1 Å away. The learned potential PET-MAD proposed forms at the boundary from 29 starts. r²SCAN relaxed 7 of those forms, mostly the likeliest to be lowest. The perfect crystal, in a cell of 128 sites, was searched likewise. The starts had the guest both on sites and in holes, and an atom that it replaces goes to the perfect crystal. The boundary has more symmetry than the whole cell, so some of the forms that were relaxed may be near copies. Only the lowest of any that match is listed. A guest beside a vacancy wasn't tried, and a large one may lie lower there. Relaxations ran to 0.015 eV/Å, looser than the program's default, on 4 k-points with a Gaussian smearing of 0.25 eV. Each energy is a single point on 22 k-points, at a smearing of 0.15 eV, with a search for lower electronic states, extrapolated to no smearing. In those the program solves a few k-points and interpolates to the rest, which isn't its default, and the search's trials take a coarser mesh. The other cells' meshes are about as dense. The other methods are such single points on r²SCAN's lowest structures, scaled to their own volume of Mo: PBEsol (300 eV, lengths × 0.9932) and RPBE (300 eV, lengths × 1.008). Neighbours are an element's atoms up to 1.25 times as far as its nearest. A segregation energy is a form's energy less that of the guest's lowest form in the perfect crystal, so a negative one means that the boundary binds it. Whether the guest would dissolve or precipitate isn't tested.", "known_errors": "In our tests on 14 cases in metals, twice the area moved the lowest segregation energy by 0.04 eV on average (6% of the mean size, and at most 0.20 eV), and the change in the work of separation by 0.05 eV on average (5% of the mean size, and at most 0.39 eV). Harder searches on other potentials found a form over 0.05 eV lower, in the bulk or at the boundary, in none of 40 random cases, and on the faces in 1 of 40.", "lab_check": "This sort missed its lab check, of segregation energies in metals. Differences between guests' enthalpies in one metal were off by 0.43 eV, or 139% of their measured size. The median of three of our higher-energy boundaries stood for a polycrystal. Ours is the lowest site's energy at 0 K, while a measurement is made hot, and averages over many sites.", "clean_boundary": {"method": "r²SCAN", "crystal": "bcc", "sigma": 5, "disorientation_deg": 36.87, "energy_J_m2": 2.285, "excess_volume_A": 0.18, "work_of_separation_J_m2": 4.71, "roomiest_hole_radius_A": 2.09, "roomiest_hole_radius_in_the_bulk_A": 1.76, "repeat_in_coincidence_cells": 1, "found_by": "A search of 1,030 trials on interatomic potentials, ranked by the learned PET-MAD, varied the grains' slide, the boundary's number of atoms and its repeat, at the crystal's composition. r²SCAN relaxed the lowest candidates, and this is the lowest of those that ended soundly, or the simplest that ties with it. Another form lies within 3% of its energy."}, "in_the_perfect_crystal": [{"form": "in place of Mo", "r²SCAN": {"site_without_the_guest": {"neighbours": "14 Mo at a mean 2.91 Å", "Voronoi_volume_A3": 15.6}, "guest_to_neighbours_A": {"Mo": [2.78, 2.78, 2.78, 2.78, 2.78, 2.78, 2.78, 2.78, 3.12, 3.12, 3.12, 3.12, 3.12, 3.12]}, "guest_Voronoi_volume_A3": 16.1, "largest_move_of_the_host_A": 0.05, "guest_Bader_charge_e": 1.56}}], "at_the_boundary": [{"form": "in place of Mo, on the plane (the roomiest site)", "r²SCAN": {"site_without_the_guest": {"neighbours": "12 Mo at a mean 2.93 Å", "Voronoi_volume_A3": 17.3}, "guest_to_neighbours_A": {"Mo": [2.73, 2.73, 2.89, 2.89, 2.9, 2.92, 2.93, 2.94, 3.04, 3.04, 3.23, 3.25]}, "guest_Voronoi_volume_A3": 18.0, "largest_move_of_the_host_A": 0.09, "guest_Bader_charge_e": 1.56, "segregation_energy_eV": -0.34}}, {"form": "in place of Mo, 1.9 Å from the plane", "r²SCAN": {"site_without_the_guest": {"neighbours": "11 Mo at a mean 2.83 Å", "Voronoi_volume_A3": 15.9}, "guest_to_neighbours_A": {"Mo": [2.59, 2.67, 2.73, 2.81, 2.88, 2.9, 2.95, 2.98, 3.05, 3.05, 3.12, 3.18]}, "guest_Voronoi_volume_A3": 17.1, "largest_move_of_the_host_A": 0.38, "guest_Bader_charge_e": 1.54, "segregation_energy_eV": -0.22}}, {"form": "in place of Mo, 1.7 Å from the plane", "r²SCAN": {"site_without_the_guest": {"neighbours": "9 Mo at a mean 2.83 Å", "Voronoi_volume_A3": 17.0}, "guest_to_neighbours_A": {"Mo": [2.69, 2.72, 2.74, 2.83, 2.88, 2.89, 3.02, 3.05, 3.09, 3.1, 3.21, 3.29, 3.36]}, "guest_Voronoi_volume_A3": 17.8, "largest_move_of_the_host_A": 0.19, "guest_Bader_charge_e": 1.55, "segregation_energy_eV": -0.22}}, {"form": "in place of Mo, 1.9 Å from the plane (the tightest site)", "r²SCAN": {"site_without_the_guest": {"neighbours": "13 Mo at a mean 2.87 Å", "Voronoi_volume_A3": 15.3}, "guest_to_neighbours_A": {"Mo": [2.73, 2.73, 2.74, 2.74, 2.76, 2.76, 2.8, 2.8, 3.03, 3.03, 3.04, 3.24, 3.24]}, "guest_Voronoi_volume_A3": 16.0, "largest_move_of_the_host_A": 0.12, "guest_Bader_charge_e": 1.54, "segregation_energy_eV": 0.06}}], "lowest_form": {"segregation_energy_eV": {"r²SCAN": -0.34, "PBEsol": -0.26, "RPBE": -0.31}, "agreement": "The methods agree on the sign. In r²SCAN, PBEsol and RPBE the boundary binds the guest. They span 0.08 eV, or 24% of the largest."}, "cohesion": {"method": "The cell is parted at the weakest cut that was found for the clean boundary (others may be as weak) by 13 Å of vacuum, with a dipole correction, and relaxed. The change in the work of separation is the guest's energy on the faces less that in its lowest form at the boundary (Rice and Wang's measure), so a positive one strengthens it and a negative one embrittles it. This is ideal brittle parting, with no plasticity, and it matters only as far as the guest gathers there. r²SCAN relaxed 5 of the potential's forms on the faces.", "lab_check": "This sort passed its lab check, of the sign of a guest's effect on cohesion in metals. Most of those measurements are loose, and the size of the change is unchecked.", "doubts": ["Some of these results are doubtful; see the notes after them."], "with_the_guest_in_its_lowest_form_on_or_just_under_either_face": {"form": "in place of Mo, 0.4 Å beyond the outermost plane of a face", "r²SCAN": {"site_without_the_guest": {"neighbours": "8 Mo at a mean 2.83 Å"}, "guest_off_that_site_A": 0.48, "guest_to_neighbours_A": {"Mo": [2.89, 2.92, 2.92, 2.95, 3.14, 3.16, 3.29, 3.29, 3.42]}, "largest_move_of_the_host_A": 0.48, "guest_Bader_charge_e": 1.34, "change_in_work_function_eV": -0.16, "segregation_energy_eV": -2.15}, "change_in_work_of_separation_eV_per_guest": {"r²SCAN": -1.81, "PBEsol": -1.98, "RPBE": -1.7}, "at_this_coverage": {"r²SCAN": {"J_m2": -0.29, "percent_of_the_clean_work": -6.2}}, "agreement": "The methods agree on the sign. In r²SCAN, PBEsol and RPBE it lowers the work of separation of the boundary. They span 0.28 eV, or 14% of the largest."}, "with_the_guest_left_where_that_cut_finds_it": {"form": "in place of Mo, 0.9 Å beneath the outermost plane of a face, though open to the vacuum", "r²SCAN": {"site_without_the_guest": {"neighbours": "8 Mo at a mean 2.79 Å"}, "guest_off_that_site_A": 0.46, "guest_to_neighbours_A": {"Mo": [2.87, 2.9, 2.92, 2.94, 2.95, 3.13, 3.14, 3.17, 3.21, 3.46]}, "largest_move_of_the_host_A": 0.49, "guest_Bader_charge_e": 1.44, "change_in_work_function_eV": 0.0, "segregation_energy_eV": -1.67}, "change_in_work_of_separation_eV_per_guest": {"r²SCAN": -1.33, "PBEsol": -1.42, "RPBE": -1.23}, "at_this_coverage": {"r²SCAN": {"J_m2": -0.21, "percent_of_the_clean_work": -4.6}}, "agreement": "The methods agree on the sign. In r²SCAN, PBEsol and RPBE it lowers the work of this parting, which isn't the easiest. They span 0.19 eV, or 13% of the largest."}, "notes_on_the_results": {"doubts": ["The host's moves on the faces count from a stored cell, which moves by up to 0.5 Å with no guest."]}}, "structure": {"about": "The lowest form at the boundary, relaxed in r²SCAN, in Å, from the guest outwards. The boundary is normal to z.", "cell": [[9.964, 0.0, 0.0], [0.0, 9.964, 0.0], [-1.984, 1.984, 26.197]], "atoms": "Mg 0.00 0.00 0.00; Mo -0.88 1.65 -1.98; Mo 1.66 -0.90 1.96; Mo -1.50 -1.74 1.76; Mo -1.71 -1.52 -1.76; Mo -2.85 0.39 -0.42; Mo 0.41 -2.86 0.40; Mo 0.59 2.08 1.98; Mo 2.09 0.57 -1.98; Mo 2.82 1.04 0.40; Mo 1.05 2.82 -0.41; Mo -2.31 1.23 1.90; Mo 1.24 -2.31 -1.92; Mo -0.36 0.11 3.41; Mo 0.12 -0.37 -3.42; Mo -1.82 3.20 -0.01; Mo 3.24 -1.86 0.02; Mo -3.90 -2.11 -0.40; Mo -2.11 -3.91 0.38; Mo 2.66 1.12 3.41; Mo 1.13 2.66 -3.42; Mo -2.86 0.60 -3.42; Mo 0.61 -2.87 3.41; Mo -1.37 3.14 3.42; Mo -3.35 -0.87 3.40; Mo 3.15 -1.38 -3.43; Mo -0.86 -3.36 -3.41; Mo -3.77 2.70 -1.94; Mo 2.71 -3.78 1.93; Mo -0.02 4.76 -1.73; Mo 4.76 -0.02 1.72; Mo 3.27 3.46 -1.74; Mo 3.48 3.25 1.73; Mo -4.62 2.18 0.37; Mo 2.20 -4.64 -0.39; Mo 4.94 -0.21 -1.72; Mo -0.21 4.94 1.72; Mo -1.84 3.61 -3.43; Mo 3.62 -1.85 3.42; Mo 1.64 -0.87 5.01; Mo -0.86 1.63 -5.01; Mo -1.36 -1.86 4.95; Mo -1.85 -1.37 -4.96; Mo 0.64 2.11 5.01; Mo 2.12 0.63 -5.01; Mo 1.64 4.11 3.42; Mo 4.12 1.63 -3.43; Mo -2.35 1.12 4.98; Mo -3.84 -2.32 -3.40; Mo -2.31 -3.85 3.39; Mo 1.13 -2.36 -4.99; Mo -3.34 4.12 1.94; Mo -4.42 -2.96 1.92; Mo -2.96 -4.43 -1.93; Mo 4.13 -3.36 -1.95; Mo -4.38 2.11 3.38; Mo 2.12 -4.39 -3.39; Mo -0.35 0.12 6.56; Mo 0.13 -0.36 -6.56; Mo -3.85 2.63 -5.00; Mo 2.64 -3.86 4.99; Mo 3.62 3.11 4.94; Mo 3.12 3.61 -4.95; Mo -4.93 -4.92 0.01; Mo -0.35 5.11 4.95; Mo 5.12 -0.36 -4.95; Mo 2.63 1.12 6.55; Mo 1.13 2.62 -6.56; Mo 0.64 -2.86 6.55; Mo -2.85 0.63 -6.55; Mo -4.33 -2.87 4.99; Mo -2.86 -4.35 -5.00; Mo -5.33 0.12 4.94; Mo -3.35 4.10 5.00; Mo 0.13 -5.34 -4.95; Mo 4.11 -3.36 -5.01; Mo -1.35 3.12 6.55; Mo 3.12 -1.36 -6.56; Mo -3.34 -0.87 6.54; Mo -0.87 -3.35 -6.55; Mo 4.63 5.09 3.42; Mo 5.10 4.62 -3.43; Mo 3.63 -1.87 6.55; Mo -1.86 3.62 -6.56; Mo 1.64 4.11 6.55; Mo 4.12 1.63 -6.56; Mo -2.35 -3.86 6.55; Mo -3.85 -2.36 -6.55; Mo -4.34 2.12 6.53; Mo 2.13 -4.36 -6.54; Mo 1.65 -0.88 8.15; Mo -0.87 1.64 -8.16; Mo -1.35 -1.87 8.10; Mo -1.86 -1.36 -8.10; Mo 0.63 2.12 8.15; Mo 2.13 0.62 -8.16; Mo -2.35 1.12 8.11; Mo 1.13 -2.36 -8.12; Mo 2.63 -3.87 8.11; Mo -3.86 2.62 -8.12; Mo 3.63 3.11 8.09; Mo 3.12 3.62 -8.10; Mo -0.36 5.11 8.10; Mo 5.12 -0.37 -8.11; Mo -4.35 -2.86 8.15; Mo -2.85 -4.36 -8.16; Mo -5.34 0.13 8.10; Mo -0.32 0.13 9.70; Mo 0.14 -0.33 -9.71; Mo 0.14 -5.35 -8.11; Mo -3.33 4.11 8.15; Mo 4.12 -3.34 -8.16; Mo -5.33 5.10 6.56; Mo 5.11 -5.34 -6.57; Mo 2.59 1.12 9.70; Mo 1.13 2.59 -9.70; Mo 0.64 -2.84 9.68; Mo -2.83 0.63 -9.69; Mo -1.35 3.11 9.69; Mo 3.12 -1.36 -9.70; Mo -3.34 -0.89 9.68; Mo -0.88 -3.35 -9.69; Mo 3.63 -1.87 9.69; Mo -1.86 3.62 -9.70; Mo 1.64 4.09 9.68; Mo 4.10 1.63 -9.69; Mo -2.39 -3.86 9.69; Mo -3.86 -2.40 -9.70; Mo -4.34 2.14 9.68; Mo 2.15 -4.35 -9.68; Mo -1.35 -1.87 11.15; Mo -1.86 -1.36 -11.16; Mo -2.41 1.02 11.17; Mo 1.03 -2.42 -11.18; Mo 1.79 -1.02 11.36; Mo -1.01 1.78 -11.37; Mo 0.49 2.27 11.37; Mo 2.28 0.48 -11.38; Mo 2.57 -3.96 11.17; Mo 3.63 3.11 11.15; Mo -3.95 2.56 -11.18; Mo 3.12 3.62 -11.16; Mo -5.30 5.11 9.70; Mo 5.12 -5.31 -9.71; Mo -0.29 5.21 11.17; Mo 5.22 -0.30 -11.18; Mo -5.27 0.23 11.17; Mo 0.24 -5.28 -11.18; Mo -3.19 3.96 11.36; Mo 3.97 -3.20 -11.37; Mo -4.49 -2.71 11.37; Mo -2.70 -4.50 -11.38; Mo -0.11 0.06 12.71; Mo 0.07 -0.12 -12.71; Mo 2.38 1.18 12.70; Mo 1.19 2.38 -12.71; Mo 0.22 -2.79 13.09; Mo -2.93 -0.95 13.09; Mo -2.60 -3.80 12.70; Mo -3.79 -2.60 -12.71; Mo 2.06 4.03 13.09; Mo -4.76 2.19 13.09; Mo -5.09 5.05 12.71; Mo 5.05 -5.10 -12.71"}, "run_times": ["relaxations with the learned potential PET-MAD, which propose the guest's sites, 3 runs (128 to 164 atoms): 144 to 234 s each on 16 vCPUs (AMD EPYC).", "r²SCAN relaxation, 4 runs (128 to 129 atoms): 177 to 713 s each on 8 vCPUs (AMD EPYC).", "r²SCAN single point, with a search for lower electronic states, in the DFT code, 2 runs (128 to 164 atoms): 340 to 1,461 s each on 16 vCPUs (AMD EPYC).", "r²SCAN single point, with a search for lower electronic states, in the DFT code, 10 runs (128 to 164 atoms): 39 to 92 s each on one H100.", "PBEsol stresses of the perfect crystal, for its lattice, in the DFT code (1 atoms): 5 s on 16 vCPUs (AMD EPYC).", "PBEsol single point, with a search for lower electronic states, in the DFT code, 4 runs (128 to 164 atoms): 24 to 40 s each on one H100.", "PBEsol single point, with a search for lower electronic states, in the DFT code (128 atoms): 144 s on 16 vCPUs (AMD EPYC).", "RPBE stresses of the perfect crystal, for its lattice, in the DFT code (1 atoms): 4 s on 16 vCPUs (AMD EPYC).", "RPBE single point, with a search for lower electronic states, in the DFT code, 3 runs (128 to 164 atoms): 25 to 32 s each on one H200.", "RPBE single point, with a search for lower electronic states, in the DFT code (128 atoms): 100 s on 16 vCPUs (AMD EPYC).", "r²SCAN relaxation, 9 runs (164 atoms): 317 to 810 s each on 16 vCPUs (AMD EPYC, Intel Xeon).", "PBEsol single point, with a search for lower electronic states, in the DFT code, 2 runs (164 atoms): 26 to 29 s each on one H200.", "RPBE single point, with a search for lower electronic states, in the DFT code, 3 runs (164 atoms): 23 to 42 s each on one H100.", "r²SCAN relaxation (164 atoms): 37 s on one H200.", "r²SCAN relaxation, 7 runs (164 atoms): 24 to 38 s each on one H100.", "r²SCAN single point, with a search for lower electronic states, in the DFT code (164 atoms): 82 s on one H200."]}